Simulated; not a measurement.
{"series": "Pairs of La on a site of Ca with a defect on a site of Ca in fluorite-type CaF2, at the charge +1", "what_changes": "the partner", "about": "These values are gathered from the members' own records, and the series may have further members that aren't given here. A pair of members is compared in the methods that have both. The methods disagree on it if two put it in opposite orders, each by more than any stated margin, and it's otherwise too close to tell if one is within that margin. Signs are counted likewise. A percentage is null where the mean size is within the margin. Agreement between methods doesn't show that they're right.", "quantities": [{"quantity": "the relaxation volume with the Fermi level tied to the conduction band's edge, in Å³", "methods_and_checks": ["Plane-wave PAW DFT, from supercells' stresses, with each method on its own lattice. Against measurements, and as a share of their mean size, HSE06 missed the volumes of 12 dopants in Si, Ge, GaAs and diamond by 20% on average, the pressure shifts of 16 levels in Si, Ge, GaAs and InP by 19%, and the traceless dipoles of 6 defects in Si and diamond by 26%, with every clear sign right. Most of those levels' shifts are largely the band's own. No other host was checked, and so no oxide or nitride."], "members": [{"member": "La on a site of Ca", "HSE06": 33.2, "DD-r²SCAN": 33.1, "r²SCAN": 32.9}, {"member": "Na on a site of Ca", "HSE06": 25.1, "DD-r²SCAN": 23.4, "r²SCAN": 22.8}], "agreement": {"margin": 0.7, "all methods": {"on_each_member's_sign": {"agree": 2, "disagree": 0}, "on_each_pair's_order": {"agree": 1, "disagree": 0}}, "DD-r²SCAN against HSE06": {"on_each_member's_sign": {"agree": 2, "disagree": 0}, "on_each_pair's_order": {"agree": 1, "disagree": 0}, "mean_difference": -0.9, "mean_absolute_difference_as_percent_of_the_mean_size": 3.1, "mean_absolute_difference_in_changes_between_members_as_percent_of_their_mean_size": 19.8}, "r²SCAN against HSE06": {"on_each_member's_sign": {"agree": 2, "disagree": 0}, "on_each_pair's_order": {"agree": 1, "disagree": 0}, "mean_difference": -1.3, "mean_absolute_difference_as_percent_of_the_mean_size": 4.5, "mean_absolute_difference_in_changes_between_members_as_percent_of_their_mean_size": 24.7}}}]}